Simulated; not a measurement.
{"formula": "Ba3Al(BO3)3", "space_group": "R-3", "property": "elastic stiffness", "method": {"name": "r²SCAN, from the stresses under strains of about 1% with the atoms relaxed, at 0 K", "program": "dft", "known_error": "In our tests of r²SCAN on semiconductors and insulators without moments, the bulk modulus was typically 6% from the measured one (167 crystals), and the shear modulus 4%, mostly too high (57)."}, "notes": ["The constants are the independent ones, in Voigt's notation, with x along a and y in the plane of a and b.", "The first three moduli are a polycrystal's, as Hill's means of Reuss's and Voigt's bounds, and they give the sound speeds and the Debye temperature. The hydrostatic bulk modulus is a single crystal's, in the limit of zero pressure. The minimum conductivity is Cahill's estimate of what vibrations alone would carry in the same solid fully disordered, at high temperature, and isn't the crystal's.", "An elastically stable crystal can still have unstable vibrations.", "The remaining notes are on the crystal's structure and ground state.", "The gap in r²SCAN is typically 20 to 30% too narrow, by our tests."], "structure": {"cell": {"a": 12.593, "c": 9.005}, "sites": [["Ba", "18f", 0.0377, 0.4717, 0.3012], ["Al", "3a", 0, 0, 0], ["Al", "3b", 0, 0, 0.5], ["B", "18f", 0.051, 0.173, 0.2333], ["O", "18f", 0.0153, 0.2562, 0.1935], ["O", "18f", 0.0268, 0.8914, 0.1315], ["O", "18f", 0.044, 0.1422, 0.3821]], "relaxed_in": "r²SCAN", "starting_structure": "a guess, made by putting other elements into another crystal's structure, and relaxing or resizing it with learned potentials"}, "values": {"bulk_modulus_GPa": 97.1, "shear_modulus_GPa": 49.7, "young_modulus_GPa": 127, "poisson_ratio": 0.28, "elastically_stable": true, "elastic_constants_GPa": {"C11": 151, "C12": 58.5, "C13": 62.3, "C33": 218, "C44": 49.7, "C14": 1.7, "C15": 11.6}, "density_g_per_cm3": 4.96, "hydrostatic_bulk_modulus_GPa": 95.7, "bulk_modulus_bounds_GPa": [95.7, 98.5], "shear_modulus_bounds_GPa": [47.9, 51.6], "universal_anisotropy_index": 0.42, "bulk_over_shear_modulus": 1.95, "young_moduli_along_x_y_z_GPa": [116, 116, 181], "linear_compressibilities_along_x_y_z_per_TPa": [4.11, 4.11, 2.23], "longitudinal_sound_speed_km_per_s": 5.74, "transverse_sound_speed_km_per_s": 3.17, "mean_sound_speed_km_per_s": 3.53, "debye_temperature_K": 448, "minimum_lattice_thermal_conductivity_W_per_m_K": 1.2}, "ground_state": {"method": "r²SCAN", "program": "dft", "energy_above_hull_meV_per_atom": 2, "magnetic_order": "none"}, "run_times": {"this_property": ["r²SCAN relaxation in a fixed cell for the elastic constants, 5 runs (32 atoms, 54 k-points): from 10 s (3 steps) to 34 s (5 steps) on 16 vCPUs (AMD EPYC), summing to 2.3 min."]}}